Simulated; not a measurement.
{"formula": "Ba5Sr2Nb3O15", "space_group": "I4", "property": "magnetic ground state among collinear orders", "method": {"name": "r²SCAN", "program": "dft", "known_error": "On oxides and halides that come out as metals without a U in our tests, it told rightly whether a magnet has a net moment or is an antiferromagnet in 25 of 44, and gave moments to 32 of 38 that have no magnetic order. Its competing phases and elements may have used any of our builds. Put on one zero, their energies agreed within 0.13 meV per atom in nine of ten, but about one magnetic run in fifty ended in another state."}, "notes": ["The moments are spins alone, and a site's is that within a sphere whose radius is about 0.4 of its atom's shortest bond.", "A label such as O3 counts that element's sites, in the structure's order.", "Without a U, r²SCAN can turn an insulating oxide or halide with moments into a metal.", "r²SCAN can give a metal moments that are too large, or that the real one lacks, and can choose the wrong order."], "caution": "Some of these results are doubtful; see the notes after them.", "values": {"magnetic_order": "ferromagnetic", "kind_of_order_is_decided_in_this_method": false, "net_moment_μB_per_formula_unit": 1.0, "magnetisation_T": 0.03, "site_moments_μB": {"O3": 0.09, "O4": 0.12, "O7": 0.04, "O5": 0.03, "O8": 0.07, "O9": 0.1, "O6": 0.05}, "spin_polarisation_at_fermi_level_percent": -96, "whole_band_gap_of_the_insulating_spin_eV": 4.31, "list_of_orders": [{"order": "parallel spins", "energy_meV_per_magnetic_atom": 0}, {"order": "no moments", "energy_meV_per_magnetic_atom": 5.3}]}, "structure": {"cell": {"a": 13.32, "c": 8.816}, "sites": [["Ba", "4b", 0, 0.5, 0], ["Ba", "8c", 0.1051, 0.2022, 0.4703], ["Ba", "8c", 0.1087, 0.2082, 0.027], ["Sr", "8c", 0.0875, 0.735, 0.7522], ["Nb", "2a", 0, 0, 0.2278], ["Nb", "2a", 0, 0, 0.7223], ["Nb", "8c", 0.0927, 0.6939, 0.2507], ["O", "2a", 0, 0, 0.018], ["O", "2a", 0, 0, 0.5085], ["O", "8c", 0.0428, 0.8591, 0.2569], ["O", "8c", 0.0536, 0.334, 0.2542], ["O", "8c", 0.0576, 0.3751, 0.7499], ["O", "8c", 0.0634, 0.1323, 0.7529], ["O", "8c", 0.0867, 0.7139, 0.0288], ["O", "8c", 0.0897, 0.7103, 0.4759], ["O", "8c", 0.2292, 0.7498, 0.2529]], "relaxed_in": "r²SCAN", "starting_structure": "a guess, made by putting other elements into another crystal's structure, and relaxing or resizing it with learned potentials"}, "ground_state": {"method": "r²SCAN", "program": "dft", "energy_above_hull_meV_per_atom": 28}, "notes_on_the_results": {"notes": ["By their coarse meshes of k-points, the list's energies can be several meV off.", "The polarisation is averaged over about 0.1 eV, and is negative since it favours the minority spin.", "The crystal's relaxation began in space group P1 with 50 atoms in the primitive cell, and ended within 0.03 Å of the higher symmetry of space group I4.", "The magnetic order is undecided, since a rougher run with opposed spins, which are slight within the atomic spheres, ended near or below parallel spins and wasn't followed up. The values are for the lowest of the other states.", "No state is clearly lower than this one, of those found from eight collinear starts. The list's distances and energies, per magnetic atom, are from rougher runs with fewer k-points, on the structure relaxed from parallel spins. With the two compared states relaxed and with the full k-points, the best other state lies 5.0 meV per magnetic atom higher. One rougher run, whose opposed spins are slight within the atomic spheres, ended 1.4 meV per magnetic atom above parallel spins, and isn't counted among the other states. So parallel spins may lead by less or not at all. The atoms that count as magnetic here are 53% of the O.", "The ground state's Fermi level lies about 0.1 eV below a gap of about 4.0 eV, with 2 holes between them for every 50 atoms. A functional without exact exchange, or a high symmetry, can spread out a carrier that the real crystal traps. It is a half-metal, with its gap in the majority spin."]}}